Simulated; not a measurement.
{"property": "local vibrational modes of a defect", "host": "monoclinic ZrO₂", "formula": "ZrO2", "defect": "N on a site of O paired with an interstitial H", "symbol": "N_O–H_i", "charge": "0", "space_group_of_the_host": "P2_1/c", "series": ["Local modes of an interstitial H paired with another defect, in monoclinic ZrO₂", "Local modes of N_O–H_i in monoclinic ZrO₂, by charge", "Local modes of N_O–H_i(0) across hosts"], "method": "Every value is calculated by DFT, and not measured, in the plane-wave PAW program VASP 6.6.1, and is in the meta-GGA r²SCAN unless it's under another method's name. The cell has 72 sites, on the lattice of r²SCAN in our DFT code, with one mean-value k-point, a cutoff of 500 eV and the PAW files H_GW, N_GW_new, O_GW_new and Zr_sv_GW. Each run began with a rough one in PBEsol. The form and spin that it starts from were the lowest at this charge in HSE06, in a search of many sites, shapes and spins in our DFT code, on an earlier build, in which this charge is stable for some Fermi levels. That leaves out states whose carrier spreads into the host's bands. Such a search misses a lower form in about 4% of cases. r²SCAN relaxed that start, and moved each light atom (H#2 and N#1) by ±0.02 Å along three axes. The other force constants began as the perfect supercell's in r²SCAN, with guessed springs for new bonds. Those that a local mode needs were then calculated, by further moves along it, until at least 95% of it lay along calculated moves. That analysis is by our own code. To compare methods, the screened hybrid HSE06 and the GGAs PBEsol and RPBE were each set to relax the defect in that cell, and to move it there along the highest of those modes, up to three (only the highest of a degenerate set), allowing for a small change in their shape. All keep that one lattice. Each method's own would change its values. A stretch's anharmonic levels solve Schrödinger's equation on r²SCAN's curve along that mode alone. That leaves out its coupling to bends, rotation and the neighbours' own motion, which matters most for H between two atoms or in a strong hydrogen bond. There is no dispersion term, spin–orbit coupling, temperature or zero-point expansion of the lattice.", "lab_check": "For modes of H, r²SCAN passed a check against 43 measured lines, mostly stretches, in Si, Ge, III–V and II–VI compounds and oxides. Taking the anharmonic fundamental where one is given, it was 3.3% off on average and 12% at worst, and its changes between defects in one host were 15% off, with the right sign in all 61 that were over 3%. Ten of those stretches have only a harmonic value, which was 5% too high on average. With the same anharmonic shifts, HSE06 was about 4% off (mostly too high), PBEsol 6% (mostly too low) and RPBE 3%. For modes of heavier atoms, r²SCAN passed a check against 45 measured lines in semiconductors, with none in an oxide. It found no mode for one. Its harmonic values of the rest were 2.0% off on average and 9% at worst, and its changes between defects in one host were 8% off, with the right sign in 269 of the 270 that were over 3%. HSE06 was about 2% off, and PBEsol and RPBE 3 to 4% too low. Over both H and heavier atoms, 45 isotope shifts were 4.6% off. Most of the measured lines were read in abstracts, reviews and tables, and no mode in a gap of the host's bands was among them.", "known_error": "In 95 defects in oxides, nitrides and other crystals with wide gaps, a cell of about twice this size changed local modes by 0.5% on average and 2.6% at most, but for one that relaxed otherwise. A 2×2×2 k-mesh changed those of about 120 defects by 0.2% on average and 3% at most. Harder PAW files at 950 eV changed 115 defects' modes by 0.5% on average and 7% at most. Moving every atom changed three defects' by at most 0.2%. A mode near a band's edge can count as local in one cell and not in another, and one can be missed if it's weakly localised, above all in a gap, or if it lies mostly on a displaced neighbour. Under 1,000 cm⁻¹ HSE06's values, which come from its forces, are now and then rough. ", "definitions": "A local mode here lies outside the perfect crystal's phonon bands (over 1% above their top, or in a gap and 2.5% clear of them), and has at least 30% of its kinetic energy on the light atoms and their neighbours. The defect's other atoms may have modes of their own, which are given apart, and only where they were calculated and lie over 2% above the bands. The point group is that of the atoms within about 3 Å of the defect, to 0.05 Å. Modes that it makes degenerate are given as one, at their mean, since the cell's shape and its k-points can split them, and can lower the point group too. Wavenumbers are harmonic unless they're called anharmonic, and are for each element's commonest isotope. Whether a mode shows in infrared absorption or Raman scattering isn't calculated. A light atom's force constants and own wavenumbers are with every other atom held, along its three principal axes, and aren't lines of a spectrum. Its quartiles are those of the wavenumbers among which its kinetic energy along that axis is shared once all atoms move. Inside the host's bands these are rough, since they rest mostly on the perfect crystal's force constants, and are no sharp lines. A small v is a vacancy.", "structure_in_r²SCAN": {"shape": "One N lies on a 3-fold site of O, with 1 H at 1.02 Å, 3 Zr at 2.13 to 2.22 Å and 3 O at 2.60 to 2.75 Å. One H lies between the sites, with 1 N at 1.02 Å, 3 O at 2.15 to 2.47 Å and 2 Zr at 2.39 to 2.52 Å. Those two atoms are 1.02 Å apart.", "point_group": "C1", "atoms_Å": {"N#1": "0.000 0.000 0.000", "H#2": "0.465 -0.735 -0.541", "Zr#3": "1.141 1.695 -0.587", "Zr#4": "-1.884 -0.979 -0.149", "Zr#5": "0.662 -0.530 2.054", "O#6": "2.284 0.613 1.071", "O#7": "-1.100 -1.593 1.799", "O#8": "-0.667 -2.538 -0.834"}, "largest_force_left_eV/Å": 0.007}, "electrons_in_r²SCAN": {"net_spin_μB": 0, "least_gap_within_one_spin_at_the_k_point_eV": 4.01, "energies_of_other_net_spins_above_it_unrelaxed_eV": {"2 μB": 4.17}}, "top_of_the_host's_phonon_bands_in_r²SCAN": "806 cm⁻¹, from the force constants of a perfect cell of 144 sites. Those lack the long-range field of the longest longitudinal optical waves, which may lie higher, or in a gap. Without that field a gap among the optical bands can also close, and a mode in it then isn't listed.", "local_modes": [{"r²SCAN_wavenumber_cm⁻¹": 3383, "degeneracy": 1, "lies": "320% above the host's phonon bands", "motion": "It mainly stretches N#1–H#2.", "shares_of_its_kinetic_energy": {"H#2": 0.94, "N#1": 0.06}, "moves_for_a_longest_of_1": {"N#1": "-0.03 0.05 0.04", "H#2": "0.46 -0.72 -0.53"}, "changes_of_bonds_with_those_moves": {"N#1–H#2": 1.07, "H#2–Zr#4": 0.46, "H#2–Zr#3": 0.56}, "isotopes_in_r²SCAN": [{"change": "D in place of H at H#2", "wavenumber_cm⁻¹": 2465, "shift_cm⁻¹": -917.7, "ratio_of_H's_to_D's": 1.372}, {"change": "¹⁵N in place of ¹⁴N at N#1", "wavenumber_cm⁻¹": 3376, "shift_cm⁻¹": -6.8}], "anharmonic_in_r²SCAN": {"fundamental_cm⁻¹": 3241, "change_from_the_harmonic_%": -4.2, "first_overtone_cm⁻¹": 6338, "fundamental_with_D_cm⁻¹": 2390, "ratio_of_H's_to_D's": 1.356, "change_in_N#1–H#2_in_Å_and_energy_in_eV": ["-0.262 2.571", "-0.131 0.457", "0.000 0.000", "0.131 0.260", "0.262 0.810", "0.393 1.442"]}, "by_method_cm⁻¹": {"r²SCAN": 3383, "HSE06": 3412, "PBEsol": 3240, "RPBE": 3338}, "methods'_range_as_%_of_their_mean": 5.2}, {"r²SCAN_wavenumber_cm⁻¹": 876, "degeneracy": 1, "lies": "9% above the host's phonon bands", "motion": "H#2 moves across its bond to N#1: a bend, or wag.", "shares_of_its_kinetic_energy": {"H#2": 0.79, "N#1": 0.15}, "moves_for_a_longest_of_1": {"N#1": "-0.09 -0.08 0.01", "H#2": "0.79 0.60 -0.16"}, "changes_of_bonds_with_those_moves": {"H#2–Zr#4": 0.86, "H#2–Zr#3": -0.79, "N#1–Zr#3": 0.11, "N#1–Zr#4": -0.11, "N#1–O#6": 0.11, "N#1–O#7": -0.1}, "isotopes_in_r²SCAN": [{"change": "D in place of H at H#2", "no_value": "It then mixes with other modes, or no longer counts as local."}, {"change": "¹⁵N in place of ¹⁴N at N#1", "wavenumber_cm⁻¹": 872, "shift_cm⁻¹": -4.0}], "by_method_cm⁻¹": {"r²SCAN": 876, "HSE06": 903, "PBEsol": 832, "RPBE": 851}, "methods'_range_as_%_of_their_mean": 8.2}], "light_atoms_in_r²SCAN": [{"atom": "H#2", "neighbours_Å": {"N#1": 1.024, "Zr#4": 2.394, "Zr#3": 2.523}, "nearest_N_O_or_F_that_it_faces": "O#8, at 2.15 Å from it and 2.75 Å from N#1, with an angle of 116° at the H", "principal_axes": [{"axis": "-0.46 0.72 0.53", "force_constant_eV/Å²": 39.9, "own_wavenumber_cm⁻¹": 3279, "quartiles_cm⁻¹": [3380, 3380, 3380]}, {"axis": "0.77 0.61 -0.16", "force_constant_eV/Å²": 2.64, "own_wavenumber_cm⁻¹": 844, "quartiles_cm⁻¹": [880, 880, 880]}, {"axis": "0.44 -0.34 0.84", "force_constant_eV/Å²": 1.52, "own_wavenumber_cm⁻¹": 640, "quartiles_cm⁻¹": [630, 670, 670]}], "harmonic_zero_point_energy_saved_by_D_meV": 84}, {"atom": "N#1", "neighbours_Å": {"H#2": 1.024, "Zr#3": 2.126, "Zr#4": 2.129, "Zr#5": 2.223, "O#6": 2.596, "O#7": 2.643}, "principal_axes": [{"axis": "-0.36 0.77 0.53", "force_constant_eV/Å²": 41.7, "own_wavenumber_cm⁻¹": 899, "quartiles_cm⁻¹": [250, 340, 410]}, {"axis": "0.82 0.53 -0.20", "force_constant_eV/Å²": 24.8, "own_wavenumber_cm⁻¹": 695, "quartiles_cm⁻¹": [610, 730, 770]}, {"axis": "0.44 -0.36 0.82", "force_constant_eV/Å²": 13.5, "own_wavenumber_cm⁻¹": 513, "quartiles_cm⁻¹": [430, 490, 530]}]}], "bonds_by_method_Å": {"H#2···O#8": {"r²SCAN": 2.149, "HSE06": 2.136, "PBEsol": 2.117, "RPBE": 2.156}, "N#1–H#2": {"r²SCAN": 1.024, "HSE06": 1.024, "PBEsol": 1.04, "RPBE": 1.029}}, "host_crystal": {"primitive_cell_Å": ["5.1534 0.0000 -0.0098", "0.0000 5.2249 0.0000", "-0.8617 0.0000 5.2606"], "supercell_matrices": {"72 sites": [[-1, 1, 1], [-1, -1, 1], [1, 0, 2]]}}, "run_times": ["r²SCAN relaxation, force constants and local modes, in VASP, in the small cell (73 atoms): 3,724 s on 16 vCPUs (AMD EPYC).", "HSE06 relaxation and displacements, in VASP, in the small cell (73 atoms): 1,591 s on 32 vCPUs (AMD EPYC).", "PBEsol relaxation and displacements, in VASP, in the small cell (73 atoms): 274 s on 16 vCPUs (Intel Xeon).", "RPBE relaxation and displacements, in VASP, in the small cell (73 atoms): 412 s on 16 vCPUs (AMD EPYC).", "r²SCAN single point at another spin, in VASP, in the small cell (73 atoms): 266 s on 16 vCPUs (AMD EPYC)."]}